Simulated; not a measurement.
{"film": "amorphous Ga–Zn oxide (Ga:Zn = 2:1)", "defect": "one F in place of an O", "series": "F atoms in place of O in amorphous Ga–Zn oxide (Ga:Zn = 2:1), from site to site", "method": "Plane-wave PAW DFT in our DFT code, at the one k-point (¼, ¼, ¼) and at the film's own fixed lattice. r²SCAN found the structures, with the middle of a smooth cutoff at 330 eV in the searches and then at 540 eV. HSE06, DD-PBE0 and HISS are single points at those structures, at 510 eV. DD-PBE0 has 1/ε∞ = 0.313 of exact exchange, by the film's calculated ε∞, and HISS is a double range-separated hybrid. An even number of electrons was relaxed without spin, and then tested for a lower magnetic state in r²SCAN, but not in the hybrids. \"HSE06, relaxed\" is no single point, but has each structure converged again in HSE06. At each charge DFT relaxed starting structures about the site. Where a first round of those gave a form of the wanted sort, with an even number of electrons, a learned potential proposed more. The lowest form of that sort was taken, which needn't be the lowest in the cell. Where hops were searched, it then settled, step by step, into any lower minimum that it reaches with its charge kept, either over less than 0.2 eV or, if that minimum is no hop away, by a way no higher than its lowest hop. The film wasn't annealed about it. At +1 it's the ion F⁻ at the chosen O's site, or within 2.5 Å of it. At −1, r²SCAN searched for a form that traps two further electrons on metals, of which one lies within 4.2 Å of that site or of the ion. Where there is none, or the level (+1/−1) lies over the conduction edge, it's a shallow donor as far as this search shows, and any such trap is at most metastable. Its starts had the ion at or beside its site, so that form and level are for an ion that has had no time to diffuse away. Parting into a neutral vacancy and a distant ion is often lower, and is estimated apart, where both were calculated. That adds the vacancy's formation energy to that of the added ion that is its cell's lowest in r²SCAN, with no interaction or barrier. Charge 0 wasn't searched, since all three traps of one electron that we tested gave it to the band in a larger cell. A hop moves the defect by over 1.5 Å, or changes which anions are bonded to each other. It keeps its charge all the way, and in r²SCAN has a barrier back of at least 0.15 eV. Ways on which the charge leaves for a band weren't aimed at, and don't count. A move of under 2.5 Å counts only if the ion both loses a metal and gains one. Changing places with an O was hardly searched. A hop may only cross the void that it's in, and leaving that can take several times as much, so the lowest doesn't show how mobile it is. Its hops were aimed at places between the film's atoms. Most leave its own site vacant, though an O may move in. Those by way of a second vacancy, which may be far lower, weren't searched. A hop's barrier is r²SCAN's highest saddle over the start, with no zero-point energy or correction for images. Where it has several, those within 0.1 eV of that one were tested too, and some lower ones, as where its prefactor is large. Its rate adds the waiting time over any of them that lengthens the wait by a quarter or more in some method. An untested one may still be the slowest. A rate is along that one way, and counts no time in any minimum but the start. A hop's end may fall further. A single hop may be undone, so these aren't the activation energies of diffusion. Climbing-image nudged elastic bands (NEBs) ran towards the likeliest neighbouring minima. A saddle was sought at each hump, and any that converged was relaxed down both sides, until saddles, or NEBs with no hump, joined the two ends, or a few rounds had run. The lowest hops found are given, with each sort of end in turn. Rates are from harmonic transition-state theory with quantum modes and no thermal expansion, times Skodje and Truhlar's tunnelling factor for a parabolic barrier. A prefactor is one saddle's rate divided by exp(−barrier/kT), so it includes the zero-point energy, which the barrier leaves out. Every method's rate has r²SCAN's prefactor, in which any other mode within 15 cm⁻¹ of zero counts as 15. The modes are the whole cell's, at the lower cutoff. Structures and charges are r²SCAN's. A way that was still unjoined after a few rounds of NEBs was dropped, unless those put it under every joined hop, in which case more were run. In, Ga and Zn count as bonded to O, F or N within 2.65, 2.35 and 2.5 Å, and to Cl within 0.35 more. Two anions are bonded within 2.1 Å, or 2.3 with Cl. A metal's count of O leaves out an added O₂. Its bond to O is broken or made if it passes that length by 0.15 Å on both sides.", "film's_making": "The film is modelled by 8 cubic, periodic and stoichiometric cells of 168 atoms, with no surface and no hydrogen of their own. A learned potential cooled each from a melt, at 10 K/ps from 1,900 to 700 K, at no pressure. r²SCAN relaxed the cells to zero pressure, though a cube keeps a shear stress of about 1 GPa, and aged them: it put a vacancy (neutral, and +2) or a proton at each O, or a hydride beside each metal atom, relaxed, undid that and relaxed again, and kept any form that was over 0.04 eV lower with no O–O or metal–metal bond. A wider search can still find lower ones. A sputtered or ALD film isn't made so, and its structure may differ.", "known_errors": "At 14 sites of seven such defects in two compositions, r²SCAN's search was repeated with about twice the starts and paths. Two, of F and Cl in an O's place, found lower starts and hadn't ended. Of the others' 14 lowest barriers, eight stayed within 0.05 eV, and six fell, by 3 to 23%, so a lower hop is often missed. Converged again in cells four times as large, in r²SCAN at the lower cutoff, 13 barriers moved by 0.06 eV (root mean square; 4% of their mean), and one of them by about 20%. Another, which moves 26 atoms, didn't converge there. At the same structures, 94 r²SCAN barriers, none of them O₂'s, differed in VASP by 0.05 eV (root mean square; 4% of their mean), and the oxide ion's by 9%. Against the RPA at the same structures, 131 barriers of F, Cl, N₂ and the oxide ion differed by 8% in r²SCAN, 4% in HSE06, 5% in DD-PBE0 and 14% in HISS (root mean squares, over their mean of 1.3 eV). These defects' prefactors weren't tested, and nor was the harmonic approximation.", "lab_check": "We know of no measured barrier or rate that is surely this defect's, so these values are unchecked.", "cell": {"atoms": "Ga48 Zn24 O96", "side_Å": 12.9, "film's_density_g/cm³": 5.08}, "site": "cell 7, site 136 (Ga2Zn), an O that was chosen at random, apart from its cell's others", "charges": [{"charge": "+1", "start": {"it_is": "a fluoride ion", "its_anions": [{"atom": "F", "its_metals_(and_how_many_O_each_has)": "Ga at 1.88 Å (4 O), Zn at 2.10 Å (4 O)", "Bader_charge_e": -0.8}]}, "search": "36 relaxations at neighbouring places, 21 NEBs and 25 saddles, some of which may be the same", "hops": [{"hop": "F moves to another place", "its_move_Å": 2.85, "its_metals": {"kept": "none", "lost": "GaZn", "gained": "GaZn"}, "from_its_site_at_the_start_and_the_end_Å": [0.7, 3.2], "an_O_ends_within_1_Å_of_where_it_was": false, "saddles_on_the_way": 1, "film's_change": {"furthest_move": "F by 2.85 Å", "move_over_0.5_Å": "1 F and 1 O"}, "saddle": {"its_unstable_mode_moves_most": "F", "its_anions": [{"atom": "F", "its_metals_(and_how_many_O_each_has)": "Ga at 2.06 Å (4 O), Zn at 2.34 Å (4 O)", "Bader_charge_e": -0.83}], "atoms_within_3.5_Å_of_the_moving_F_xyz": "F 0.00 0.00 0.00; Ga -1.80 0.58 0.81; Zn -1.17 -1.45 -1.41; O -2.39 -0.17 -0.73; O 2.50 -0.33 0.09; O -1.29 -0.50 2.23; Ga 2.00 -0.74 -1.74; O -1.35 2.36 0.56; Ga 2.28 1.16 1.13; Ga 1.98 -1.91 1.00; O 0.43 -1.46 -2.53; O 1.48 0.58 2.72; Ga -1.35 -2.32 2.01; Ga 1.51 2.44 -1.74; O 0.48 -2.79 1.81; O 2.08 0.93 -2.51; O 2.25 2.63 -0.09; O 2.05 -2.76 -0.64", "imaginary_wavenumber_cm⁻¹": 91}, "end": {"it_is": "a fluoride ion", "its_anions": [{"atom": "F", "its_metals_(and_how_many_O_each_has)": "Ga at 1.98 Å (4 O), Zn at 2.07 Å (4 O)", "Bader_charge_e": -0.81}]}, "end_over_the_start_eV": {"r²SCAN": 0.71, "HSE06": 0.72, "DD-PBE0": 0.73, "HISS": 0.76, "HSE06, relaxed": 0.72}, "barrier_eV": {"r²SCAN": 1.07, "HSE06": 1.09, "DD-PBE0": 1.14, "HISS": 1.19, "HSE06, relaxed": 1.1}, "barrier's_range_across_methods": {"eV": 0.12, "percent_of_their_mean": 11}, "zero-point_change_eV": -0.04, "rates": {"100 °C": {"prefactor_THz": 41.0, "log10_of_the_rate_per_second": {"r²SCAN": -0.9, "HSE06": -1.2, "DD-PBE0": -1.8, "HISS": -2.5, "HSE06, relaxed": -1.2}, "range_in_decades": 1.6}, "250 °C": {"prefactor_THz": 36.0, "log10_of_the_rate_per_second": {"r²SCAN": 3.2, "HSE06": 3.0, "DD-PBE0": 2.6, "HISS": 2.0, "HSE06, relaxed": 3.0}, "range_in_decades": 1.2}, "400 °C": {"prefactor_THz": 35.0, "log10_of_the_rate_per_second": {"r²SCAN": 5.5, "HSE06": 5.4, "DD-PBE0": 5.0, "HISS": 4.6, "HSE06, relaxed": 5.3}, "range_in_decades": 0.9}}}], "barriers_of_the_other_hops_that_were_found,_in_r²SCAN_at_the_lower_cutoff_eV": [1.66, 1.71, 1.86, 1.86, 2.73]}], "note_on_the_runs": "A run of rough relaxations has up to four, with the time of all and the steps of the longest.", "run_times": ["rough r²SCAN relaxations of a search, in our DFT code, 10 runs (168 atoms): 238 to 1,232 s each on 4 vCPUs (AMD EPYC, Intel Xeon).", "rough r²SCAN bands, with their saddles and descents, in our DFT code, 21 runs (168 atoms): 292 to 5,435 s each on 4 vCPUs (AMD EPYC, AMD EPYC 9755, Intel Xeon).", "r²SCAN saddle search and single point, in our DFT code (168 atoms): 282 s on 8 vCPUs (AMD EPYC 9755).", "single points in HSE06, DD-PBE0, HISS, with the search for lower states, in our DFT code, 2 runs (168 atoms): 43 s each on one H100.", "HSE06 saddle search and single point, in our DFT code (168 atoms): 35 s on one H100.", "r²SCAN relaxation and single point, in our DFT code (168 atoms): 239 s on 8 vCPUs (AMD EPYC 9755).", "HSE06 relaxation and single point, in our DFT code (168 atoms): 31 s on one H100.", "the whole cell's rough r²SCAN force constants, by finite differences, in our DFT code, 2 runs (168 atoms): 199 to 230 s each on one H100."]}